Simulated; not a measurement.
{"formula": "Ba3YAl8", "space_group": "R3m", "property": "plasma frequency and Fermi velocity", "method": {"name": "r²SCAN", "program": "The DFT code and BoltzTraP2 26.3.1", "known_error": "In our tests on 28 metals, its plasma frequencies missed the measured ones by 13% in the median and were mostly too high, most of all in the magnets Fe and FeSn, at 1.7 and 2.6 times the measured."}, "notes": ["BoltzTraP2 interpolated the bands from 512 irreducible k-points. The sums over the Fermi surface are at 300 K, without spin–orbit coupling. The plasma frequency is Drude's, unscreened. All electrons are taken to have one mean free path λ, which isn't calculated. Correlations that make electrons heavier are left out."], "values": {"plasma_frequency_eV": 3.93, "rms_fermi_velocity_1e5_m_per_s": 5.9, "resistivity_times_mean_free_path_1e-16_ohm_m2": 19.5, "lowest_plasma_frequency_eV": 3.53, "highest_plasma_frequency_eV": 4.12, "resistivity_times_mean_free_path_along_best_axis_1e-16_ohm_m2": 17.9, "resistivity_times_mean_free_path_along_worst_axis_1e-16_ohm_m2": 23.9}, "structure": {"cell": {"a": 5.895, "c": 28.847}, "sites": [["Ba", "3a", 0, 0, 0], ["Ba", "3a", 0, 0, 0.1233], ["Ba", "3a", 0, 0, 0.4974], ["Y", "3a", 0, 0, 0.6234], ["Al", "3a", 0, 0, 0.3111], ["Al", "3a", 0, 0, 0.8102], ["Al", "9b", 0.166, 0.834, 0.8977], ["Al", "9b", 0.1692, 0.8308, 0.3908]], "relaxed_in": "r²SCAN", "starting_structure": "a guess, made by putting other elements into a structure that a learned potential had relaxed, and scaling its cell"}, "ground_state": {"method": "r²SCAN", "program": "dft", "energy_above_hull_meV_per_atom": 101, "magnetic_order": "none"}, "notes_on_the_results": {"notes": ["The plasma frequency is 4.12 eV in the ab plane and 3.53 along c, with a root mean square of 3.93. On their own k-mesh, these sums have 0.41 states per eV and atom at the Fermi level.", "The resistivity times λ is 17.9 × 10⁻¹⁶ Ω m² in the ab plane and 23.9 along c, with a harmonic mean of 19.5."]}, "run_times": {"this_property": ["r²SCAN single point with band energies, 7 runs (12 atoms, 196 k-points): from 9 s (bands at 35 k-points) to 22 s (bands at 512 k-points) on 16 vCPUs (AMD EPYC), summing to 2.0 min.", "BoltzTraP2, band interpolation and Boltzmann transport, 4 runs (12 atoms, 7 bands): from 4 s (35 irreducible k-points) to 6 s (512 irreducible k-points) on 4 vCPUs (AMD EPYC), summing to 19 s.", "Together these used 33 vCPU-minutes."]}}